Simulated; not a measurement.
{"title": "Ordered monolayers of R–SH (R = biphenyl-4-yl) on bare Ag(111)", "method": "Plane-wave PAW DFT in VASP 6.6.1, at 0 K with no vibrations. rev-vdW-DF2 relaxed the structures, and r²SCAN+rVV10, optB88-vdW and BEEF-vdW are single points on those. The three vdW-DFs use VASP's recommended PAW datasets at 500 eV, and r²SCAN+rVV10 harder ones at 600 eV. The single points have real-space projectors, a dipole correction and on a metal a finer mesh of k-points than the relaxations. Smearing is Gaussian, of 0.15 eV on a metal and otherwise 0.03, and energies are extrapolated to none. At each density, rigid molecules with extended chains were packed from random starts, the learned potential PET-MAD-S with D3 relaxed and varied the best of those, and DFT relaxed the lowest few. The free molecule is the lowest of up to four conformers, with its chain extended.", "known_errors": "This kind of calculation missed our marks against measured monolayers, each of which was compared at its measured density, or else at the one with the lowest energy per molecule. For 33 layers the change of work function was off by 0.5 to 0.6 eV (69 to 87%, by the functional), mostly too negative, which is about as poor as guessing one value. Only 8 of those were measured from a clean face, and there rev-vdW-DF2 was off by 0.4 eV (56%). The tilts of 22 were off by 23° (109%), mostly too large. The thicknesses of 13 were off by 18%, and the densities of 18 by 19%, both mostly too small. The energies are unchecked. A second, harder search of 55 random layers found a packing over 0.1 eV lower for 3 of them, by up to 0.3 eV (16%). It moved their changes of work function, which depend strongly on the packing, by about 0.14 eV (12%) on average, and by up to 1.6 eV. Finer k-points moved 16 layers' energies by at most 0.02 eV (0.3% on average). The layer is a perfect crystal with at most three molecules in its cell, on a flat face. So small a cell can space the heads unevenly, which overstates a layer's crowding. A real layer has disordered chains, domains and pinholes, and may rebuild the face, as thiolates do on Cu, Ag and Au by binding adatoms. The search started from the stated form of the head, with acidic protons free to move, so another form may be lower. No barrier to forming the layer, or to its falling apart, was calculated. The energies leave out the entropy that a gas loses on binding, and any solvent, so they don't by themselves say which density forms. ", "face": {"name": "bare Ag(111)", "made": "The slab was cut from the bulk crystal, with 4 atomic layers. The lowest 2 are held at the bulk's places. It keeps the lattice constants of r²SCAN+rVV10, and was relaxed again in each layer's own cell."}, "molecule": {"formula": "C₁₂H₁₀S", "smiles": "Sc1ccc(cc1)c1ccccc1", "R": "biphenyl-4-yl"}, "equation": "R–SH → RS* + ½ H₂", "notation": "* marks what is on the face, and a negative energy is downhill from the clean face and the gas. A tilt is from the face's normal, and the thickness runs from the clean face's highest atom to each molecule's highest, both other than H, and is averaged over the cell's molecules. The change of work function is that of the vacuum level over the face, against that under the slab.", "layers": [{"molecules_per_nm²": 4.63, "area_per_molecule_Å²": 21.6, "molecules_in_the_cell": 2, "k_points": "6×7", "energy_of_the_equation_per_molecule_eV": {"rev-vdW-DF2": -1.33, "r²SCAN+rVV10": -1.56, "optB88-vdW": -1.61, "BEEF-vdW": -0.66}, "energy_per_area_in_rev-vdW-DF2_eV_per_nm²": -6.2, "change_of_work_function_eV": {"rev-vdW-DF2": -0.71, "r²SCAN+rVV10": -0.61, "optB88-vdW": -0.66, "BEEF-vdW": -0.47}, "work_function_of_the_clean_slab_eV": {"rev-vdW-DF2": 4.76, "r²SCAN+rVV10": 4.52, "optB88-vdW": 4.78, "BEEF-vdW": 4.63}, "tilt_of_each_tail_degrees": [22, 28], "thickness_Å": 9.9, "each_molecule's_bonds_to_the_face_Å": ["S–Ag 2.54, S–Ag 2.55, S–Ag 2.66", "S–Ag 2.52, S–Ag 2.58, S–Ag 2.73"], "packings_relaxed_with_the_potential": 80, "DFT's_other_packings_above_it_eV_per_molecule": [0.05, 0.1]}, {"molecules_per_nm²": 3.97, "area_per_molecule_Å²": 25.2, "molecules_in_the_cell": 2, "k_points": "4×9", "energy_of_the_equation_per_molecule_eV": {"rev-vdW-DF2": -1.36, "r²SCAN+rVV10": -1.57, "optB88-vdW": -1.64, "BEEF-vdW": -0.78}, "energy_per_area_in_rev-vdW-DF2_eV_per_nm²": -5.4, "change_of_work_function_eV": {"rev-vdW-DF2": -0.64, "r²SCAN+rVV10": -0.54, "optB88-vdW": -0.58, "BEEF-vdW": -0.4}, "work_function_of_the_clean_slab_eV": {"rev-vdW-DF2": 4.8, "r²SCAN+rVV10": 4.55, "optB88-vdW": 4.81, "BEEF-vdW": 4.67}, "tilt_of_each_tail_degrees": [33, 39], "thickness_Å": 9.1, "each_molecule's_bonds_to_the_face_Å": ["S–Ag 2.53, S–Ag 2.57, S–Ag 2.78", "S–Ag 2.50, S–Ag 2.54"], "packings_relaxed_with_the_potential": 67, "DFT's_other_packings_above_it_eV_per_molecule": [0.06, 0.1]}, {"molecules_per_nm²": 3.47, "area_per_molecule_Å²": 28.8, "molecules_in_the_cell": 1, "k_points": "8×8", "energy_of_the_equation_per_molecule_eV": {"rev-vdW-DF2": -1.4, "r²SCAN+rVV10": -1.63, "optB88-vdW": -1.68, "BEEF-vdW": -0.8}, "energy_per_area_in_rev-vdW-DF2_eV_per_nm²": -4.9, "change_of_work_function_eV": {"rev-vdW-DF2": -0.46, "r²SCAN+rVV10": -0.36, "optB88-vdW": -0.43, "BEEF-vdW": -0.24}, "work_function_of_the_clean_slab_eV": {"rev-vdW-DF2": 4.76, "r²SCAN+rVV10": 4.51, "optB88-vdW": 4.77, "BEEF-vdW": 4.63}, "tilt_of_each_tail_degrees": [45], "thickness_Å": 8.1, "each_molecule's_bonds_to_the_face_Å": ["S–Ag 2.51, S–Ag 2.52"], "packings_relaxed_with_the_potential": 62}], "between_the_densities": {"molecules_per_nm²_with_the_lowest_energy_per_molecule": {"rev-vdW-DF2": 3.47, "r²SCAN+rVV10": 3.47, "optB88-vdW": 3.47, "BEEF-vdW": 3.47}, "one_density_is_within_0.05_eV_of_the_lowest_in_every_method": true, "energy_of_each_added_molecule_eV": {"from 3.47 to 3.97 per nm²": {"rev-vdW-DF2": -1.1, "r²SCAN+rVV10": -1.1, "optB88-vdW": -1.4, "BEEF-vdW": -0.7}, "from 3.97 to 4.63 per nm²": {"rev-vdW-DF2": -1.1, "r²SCAN+rVV10": -1.5, "optB88-vdW": -1.4, "BEEF-vdW": 0.0}}, "note": "An added molecule's energy is a small difference between two layers, which magnifies their errors several times."}, "structure_of_one_layer": {"molecules_per_nm²": 4.63, "cell_Å": [[-1.441, 7.489, 0.0], [-5.765, 0.0, 0.0], [0.0, 0.0, 36.0]], "atoms_Å": ["Ag -5.77 1.66 1.00 held", "Ag -4.32 0.83 3.35 held", "Ag -2.86 0.04 5.73", "Ag -2.82 6.72 8.03", "Ag -1.44 4.16 1.00 held", "Ag -5.77 3.33 3.35 held", "Ag -4.29 2.52 5.72", "Ag -2.79 1.71 8.12", "Ag -2.88 6.66 1.00 held", "Ag -1.44 5.82 3.35 held", "Ag -5.74 5.03 5.76", "Ag -4.33 4.13 8.08", "Ag -2.88 1.66 1.00 held", "Ag -1.44 0.83 3.35 held", "Ag 0.03 0.02 5.70", "Ag -5.71 6.65 8.12", "Ag -4.32 4.16 1.00 held", "Ag -2.88 3.33 3.35 held", "Ag -1.43 2.53 5.73", "Ag -5.77 1.71 8.03", "Ag -5.77 6.66 1.00 held", "Ag -4.32 5.82 3.35 held", "Ag -2.87 5.03 5.70", "Ag -1.40 4.19 8.09", "S -4.24 0.86 10.02", "C -3.82 0.11 11.58", "C -4.79 -0.62 12.28", "C -4.52 -1.10 13.56", "C -3.27 -0.87 14.18", "C -2.31 -0.16 13.44", "C -2.57 0.32 12.16", "C -2.99 -1.35 15.56", "C -1.76 -1.10 16.19", "C -1.50 -1.53 17.48", "C -2.47 -2.23 18.20", "C -3.70 -2.49 17.60", "C -3.95 -2.06 16.30", "H -5.77 -0.80 11.82", "H -5.30 -1.67 14.06", "H -1.32 0.04 13.86", "H -1.80 0.87 11.61", "H -0.98 -0.53 15.68", "H -0.53 -1.31 17.94", "H -2.27 -2.57 19.22", "H -4.47 -3.04 18.14", "H -4.93 -2.29 15.86", "S -2.83 4.87 10.05", "C -2.24 4.06 11.51", "C -3.06 4.10 12.64", "C -2.62 3.58 13.85", "C -1.35 2.98 13.99", "C -0.55 2.94 12.83", "C -0.97 3.47 11.62", "C -0.89 2.45 15.30", "C 0.36 1.82 15.44", "C 0.80 1.35 16.68", "C -0.00 1.48 17.81", "C -1.26 2.08 17.69", "C -1.69 2.56 16.45", "H -4.05 4.56 12.57", "H -3.30 3.65 14.71", "H 0.44 2.47 12.87", "H -0.30 3.43 10.75", "H 1.01 1.68 14.57", "H 1.78 0.87 16.75", "H 0.35 1.11 18.78", "H -1.91 2.18 18.56", "H -2.67 3.05 16.41"]}, "run_times": ["rev-vdW-DF2 relaxation of a molecule in VASP, with the learned potential PET-MAD-S choosing the steps (23 atoms): 359 s on 32 vCPUs (AMD EPYC).", "single points of a molecule in VASP, in rev-vdW-DF2, optB88-vdW, BEEF-vdW (23 atoms): 350 s on 32 vCPUs (AMD EPYC).", "single points of a molecule in VASP, in r²SCAN+rVV10 (23 atoms): 216 s on 32 vCPUs (Intel Xeon).", "rev-vdW-DF2 relaxation of a molecule in VASP, with the learned potential PET-MAD-S choosing the steps (2 atoms): 160 s on 8 vCPUs (AMD EPYC).", "single points of a molecule in VASP, in rev-vdW-DF2, optB88-vdW, BEEF-vdW (2 atoms): 206 s on 8 vCPUs (AMD EPYC).", "single points of a molecule in VASP, in r²SCAN+rVV10 (2 atoms): 183 s on 8 vCPUs (AMD EPYC).", "search over packings with the learned potential PET-MAD-S and D3, 2 runs (68 to 72 atoms): 421 to 461 s each on 32 vCPUs (AMD EPYC).", "rev-vdW-DF2 relaxation in VASP, with the learned potential PET-MAD-S choosing the steps, 6 runs (68 to 72 atoms): 1,568 to 4,806 s each on 32 vCPUs (AMD EPYC).", "rev-vdW-DF2 relaxation in VASP, with the learned potential PET-MAD-S choosing the steps, 12 runs (16 to 38 atoms): 473 to 1,433 s each on 16 vCPUs (AMD EPYC, Intel Xeon).", "single points in VASP, in rev-vdW-DF2, optB88-vdW, BEEF-vdW, 4 runs (68 to 72 atoms): 1,190 to 2,905 s each on 32 vCPUs (AMD EPYC).", "single points in VASP, in rev-vdW-DF2, optB88-vdW, BEEF-vdW, 6 runs (16 to 38 atoms): 1,217 to 2,406 s each on 16 vCPUs (AMD EPYC, Intel Xeon).", "single points in VASP, in r²SCAN+rVV10, 6 runs (16 to 72 atoms): 1,841 to 5,782 s each on 32 vCPUs (AMD EPYC).", "single points in VASP, in rev-vdW-DF2, with spin, 2 runs (68 to 72 atoms): 494 to 535 s each on 32 vCPUs (AMD EPYC).", "search over packings with the learned potential PET-MAD-S and D3 (38 atoms): 251 s on 16 vCPUs (AMD EPYC).", "single points in VASP, in rev-vdW-DF2, with spin (38 atoms): 974 s on 16 vCPUs (AMD EPYC)."]}